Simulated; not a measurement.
{"property": "local vibrational modes of a defect", "host": "bixbyite In₂O₃", "formula": "In2O3", "defect": "N on a site of O paired with Si on a site of In", "symbol": "N_O–Si_In", "charge": "0", "space_group_of_the_host": "Ia-3", "series": ["Local modes of N on a site of O paired with another defect, in bixbyite In₂O₃", "Local modes of N_O–Si_In in bixbyite In₂O₃, by charge", "Local modes of N_O–Si_In(0) across hosts"], "method": "Every value is calculated by DFT, and not measured, in the plane-wave PAW program VASP 6.6.1, and is in the meta-GGA r²SCAN unless it's under another method's name. The cell has 80 sites, on the lattice of r²SCAN in our DFT code, with one mean-value k-point, a cutoff of 500 eV and the PAW files In_d, N_GW_new, O_GW_new and Si. Each run began with a rough one in PBEsol. The form and spin that it starts from were the lowest at this charge in HSE06, in a search of many sites, shapes and spins in our DFT code, on an earlier build, in which this charge is stable for some Fermi levels. That leaves out states whose carrier spreads into the host's bands. Such a search misses a lower form in about 4% of cases. r²SCAN relaxed that start, and moved each light atom (N#2 and Si#1) by ±0.02 Å along three axes. The other force constants began as the perfect supercell's in r²SCAN, with guessed springs for new bonds. Those that a local mode needs were then calculated, by further moves along it, until at least 95% of it lay along calculated moves. That analysis is by our own code. To compare methods, the screened hybrid HSE06 and the GGAs PBEsol and RPBE were each set to relax the defect in that cell, and to move it there along the highest of those modes, up to three (only the highest of a degenerate set), allowing for a small change in their shape. All keep that one lattice. Each method's own would change its values. There is no dispersion term, spin–orbit coupling, temperature or zero-point expansion of the lattice.", "lab_check": "For modes of heavier atoms, r²SCAN passed a check against 45 measured lines in semiconductors, with none in an oxide. It found no mode for one. Its harmonic values of the rest were 2.0% off on average and 9% at worst, and its changes between defects in one host were 8% off, with the right sign in 269 of the 270 that were over 3%. HSE06 was about 2% off, and PBEsol and RPBE 3 to 4% too low. Over both H and heavier atoms, 45 isotope shifts were 4.6% off. Most of the measured lines were read in abstracts, reviews and tables, and no mode in a gap of the host's bands was among them.", "known_error": "In 95 defects in oxides, nitrides and other crystals with wide gaps, a cell of about twice this size changed local modes by 0.5% on average and 2.6% at most, but for one that relaxed otherwise. A 2×2×2 k-mesh changed those of about 120 defects by 0.2% on average and 3% at most. Harder PAW files at 950 eV changed 115 defects' modes by 0.5% on average and 7% at most. Moving every atom changed three defects' by at most 0.2%. A mode near a band's edge can count as local in one cell and not in another, and one can be missed if it's weakly localised, above all in a gap, or if it lies mostly on a displaced neighbour. Under 1,000 cm⁻¹ HSE06's values, which come from its forces, are now and then rough. ", "definitions": "A local mode here lies outside the perfect crystal's phonon bands (over 1% above their top, or in a gap and 2.5% clear of them), and has at least 30% of its kinetic energy on the light atoms and their neighbours. The defect's other atoms may have modes of their own, which are given apart, and only where they were calculated and lie over 2% above the bands. The point group is that of the atoms within about 3 Å of the defect, to 0.05 Å. Modes that it makes degenerate are given as one, at their mean, since the cell's shape and its k-points can split them, and can lower the point group too. Wavenumbers are harmonic unless they're called anharmonic, and are for each element's commonest isotope. Whether a mode shows in infrared absorption or Raman scattering isn't calculated. A light atom's force constants and own wavenumbers are with every other atom held, along its three principal axes, and aren't lines of a spectrum. Its quartiles are those of the wavenumbers among which its kinetic energy along that axis is shared once all atoms move. Inside the host's bands these are rough, since they rest mostly on the perfect crystal's force constants, and are no sharp lines. A small v is a vacancy.", "notes": ["The perfect host's force constants were calculated with the PAW file In_d_GW in place of In_d.", "In the search r²SCAN preferred a somewhat different structure, so in r²SCAN this one may be metastable."], "structure_in_r²SCAN": {"shape": "One Si lies 0.36 Å from a 6-fold site of In, with 3 O at 1.71 to 1.72 Å and 1 N at 1.72 Å. One N lies on a 4-fold site of O, with 1 Si at 1.72 Å, 3 In at 2.20 to 2.23 Å and 2 O at 2.72 to 2.75 Å. Those two atoms are 1.72 Å apart.", "point_group": "C1", "atoms_Å": {"Si#1": "0.000 0.000 0.000", "N#2": "-0.909 -0.994 1.075", "O#3": "0.930 1.007 1.018", "O#4": "1.057 -1.053 -0.849", "O#5": "-0.972 1.135 -0.848", "In#6": "-2.472 -0.322 2.471", "In#7": "0.019 -2.444 2.464", "In#8": "-2.160 -2.476 -0.027", "O#9": "1.705 1.472 -1.735", "O#10": "-1.629 -1.387 -1.780"}, "largest_force_left_eV/Å": 0.008}, "electrons_in_r²SCAN": {"net_spin_μB": 0, "least_gap_within_one_spin_at_the_k_point_eV": 1.93, "energies_of_other_net_spins_above_it_unrelaxed_eV": {"2 μB": 2.09}}, "top_of_the_host's_phonon_bands_in_r²SCAN": "628 cm⁻¹, from the force constants of a perfect cell of 160 sites. Those lack the long-range field of the longest longitudinal optical waves, which may lie higher, or in a gap. Without that field a gap among the optical bands can also close, and a mode in it then isn't listed.", "local_modes": [{"r²SCAN_wavenumber_cm⁻¹": 878, "degeneracy": 1, "lies": "40% above the host's phonon bands", "motion": "It's shared by Si#1 and N#2.", "shares_of_its_kinetic_energy": {"N#2": 0.76, "Si#1": 0.2}, "moves_for_a_longest_of_1": {"Si#1": "0.18 0.21 -0.23", "N#2": "-0.54 -0.55 0.64", "O#3": "0.04 0.04 0.04", "O#4": "0.04 -0.03 -0.04"}, "changes_of_bonds_with_those_moves": {"Si#1–N#2": 1.36, "N#2–In#6": -0.63, "N#2–In#7": -0.54, "N#2–In#8": -0.36, "N#2–O#3": 0.84, "Si#1–O#5": -0.13}, "direction_of_N#2's_move": "4° from a ⟨111⟩ direction", "isotopes_in_r²SCAN": [{"change": "¹⁵N in place of ¹⁴N at N#2", "wavenumber_cm⁻¹": 856, "shift_cm⁻¹": -22.5}, {"change": "³⁰Si in place of ²⁸Si at Si#1", "wavenumber_cm⁻¹": 873, "shift_cm⁻¹": -5.7}], "by_method_cm⁻¹": {"r²SCAN": 878, "HSE06": 877, "PBEsol": 842, "RPBE": 869}, "methods'_range_as_%_of_their_mean": 4.2}, {"r²SCAN_wavenumber_cm⁻¹": 738, "degeneracy": 1, "lies": "17% above the host's phonon bands", "motion": "It mainly stretches O#3–Si#1.", "shares_of_its_kinetic_energy": {"O#3": 0.6, "Si#1": 0.25, "O#5": 0.03, "O#9": 0.02}, "moves_for_a_longest_of_1": {"Si#1": "-0.19 -0.38 -0.23", "N#2": "-0.05 -0.03 0.05", "O#3": "0.57 0.59 0.57", "O#5": "-0.12 0.15 -0.11", "O#9": "-0.03 0.16 0.08", "O#10": "-0.09 0.08 -0.07"}, "changes_of_bonds_with_those_moves": {"Si#1–N#2": -0.1, "N#2–O#3": 0.86, "Si#1–O#3": 1.47, "Si#1–O#4": -0.25, "Si#1–O#5": 0.25}, "direction_of_Si#1's_move": "17° from a ⟨111⟩ direction", "isotopes_in_r²SCAN": [{"change": "³⁰Si in place of ²⁸Si at Si#1", "wavenumber_cm⁻¹": 732, "shift_cm⁻¹": -5.9}, {"change": "¹⁸O in place of ¹⁶O at O#3", "no_value": "It then mixes with other modes, or no longer counts as local."}], "by_method_cm⁻¹": {"r²SCAN": 738, "HSE06": 742, "PBEsol": 700, "RPBE": 719}, "methods'_range_as_%_of_their_mean": 5.8}, {"r²SCAN_wavenumber_cm⁻¹": 710, "degeneracy": 1, "lies": "13% above the host's phonon bands", "shares_of_its_kinetic_energy": {"O#10": 0.27, "Si#1": 0.23, "O#9": 0.12, "O#4": 0.1, "O#5": 0.07, "O#3": 0.05}, "moves_for_a_longest_of_1": {"Si#1": "-0.58 0.36 -0.07", "N#2": "0.11 -0.11 -0.08", "O#3": "0.30 0.17 0.26", "O#4": "0.40 -0.35 -0.30", "O#5": "0.31 -0.29 0.24", "O#9": "0.33 -0.55 -0.17", "O#10": "0.51 -0.83 0.23"}, "changes_of_bonds_with_those_moves": {"Si#1–N#2": -0.1, "N#2–In#6": 0.16, "N#2–O#3": 0.33, "Si#1–O#3": 0.57, "Si#1–O#4": 1.15, "Si#1–O#5": -1.09}, "direction_of_Si#1's_move": "15° from a ⟨110⟩ direction", "isotopes_in_r²SCAN": [{"change": "³⁰Si in place of ²⁸Si at Si#1", "wavenumber_cm⁻¹": 705, "shift_cm⁻¹": -4.6}, {"change": "¹⁸O in place of ¹⁶O at O#10", "wavenumber_cm⁻¹": 705, "shift_cm⁻¹": -5.3}], "by_method_cm⁻¹": {"r²SCAN": 710, "HSE06": 720, "PBEsol": 680, "RPBE": 693}, "methods'_range_as_%_of_their_mean": 5.8}, {"r²SCAN_wavenumber_cm⁻¹": 666, "degeneracy": 1, "lies": "6% above the host's phonon bands", "shares_of_its_kinetic_energy": {"O#9": 0.28, "Si#1": 0.21, "O#10": 0.13, "O#5": 0.12, "O#4": 0.09}, "moves_for_a_longest_of_1": {"Si#1": "0.47 -0.45 0.02", "N#2": "-0.10 -0.02 -0.08", "O#3": "-0.02 0.02 0.10", "O#4": "-0.41 0.37 0.17", "O#5": "-0.44 0.42 -0.24", "O#9": "0.37 -0.83 -0.42", "O#10": "0.31 -0.55 0.22"}, "changes_of_bonds_with_those_moves": {"N#2–In#8": -0.11, "Si#1–O#4": -1.12, "Si#1–O#5": 1.22}, "direction_of_Si#1's_move": "2° from a ⟨110⟩ direction", "isotopes_in_r²SCAN": [{"change": "³⁰Si in place of ²⁸Si at Si#1", "wavenumber_cm⁻¹": 661, "shift_cm⁻¹": -5.4}, {"change": "¹⁸O in place of ¹⁶O at O#9", "wavenumber_cm⁻¹": 648, "shift_cm⁻¹": -18.3}]}, {"r²SCAN_wavenumber_cm⁻¹": 666, "degeneracy": 1, "lies": "6% above the host's phonon bands", "shares_of_its_kinetic_energy": {"O#5": 0.23, "O#4": 0.21, "Si#1": 0.19, "O#9": 0.04, "O#10": 0.03, "N#2": 0.02}, "moves_for_a_longest_of_1": {"Si#1": "0.02 -0.04 0.67", "N#2": "-0.27 -0.20 0.06", "O#3": "0.12 0.13 -0.03", "O#4": "0.54 -0.51 -0.60", "O#5": "-0.50 0.62 -0.61", "O#9": "-0.23 0.36 0.01", "O#10": "0.20 -0.26 -0.06"}, "changes_of_bonds_with_those_moves": {"Si#1–N#2": -0.14, "N#2–In#6": -0.2, "N#2–In#8": -0.28, "N#2–O#3": 0.51, "Si#1–O#3": -0.26, "Si#1–O#4": 1.24, "Si#1–O#5": 1.36}, "isotopes_in_r²SCAN": [{"change": "¹⁵N in place of ¹⁴N at N#2", "wavenumber_cm⁻¹": 665, "shift_cm⁻¹": -0.6}, {"change": "³⁰Si in place of ²⁸Si at Si#1", "wavenumber_cm⁻¹": 662, "shift_cm⁻¹": -3.9}]}, {"r²SCAN_wavenumber_cm⁻¹": 278, "degeneracy": 1, "lies": "in the gap between the host's phonon bands, from 259 to 290 cm⁻¹", "shares_of_its_kinetic_energy": {"O#5": 0.22, "Si#1": 0.12, "O#4": 0.11, "O#3": 0.09, "In#8": 0.04, "N#2": 0.04, "In#7": 0.03, "O#9": 0.03, "In#6": 0.02}, "moves_for_a_longest_of_1": {"Si#1": "0.34 0.44 -0.07", "N#2": "0.25 0.31 -0.14", "O#3": "0.64 0.08 0.03", "O#4": "-0.07 0.38 -0.57", "O#5": "0.37 0.84 0.39", "In#6": "-0.08 0.01 0.08", "In#7": "0.06 -0.08 0.09", "In#8": "-0.09 -0.13 -0.05", "O#9": "-0.22 -0.19 0.22", "O#10": "-0.21 -0.10 -0.13"}, "changes_of_bonds_with_those_moves": {"N#2–In#6": 0.29, "N#2–In#7": 0.32, "N#2–In#8": 0.44}, "isotopes_in_r²SCAN": [{"change": "¹⁵N in place of ¹⁴N at N#2", "wavenumber_cm⁻¹": 278, "shift_cm⁻¹": -0.4}, {"change": "³⁰Si in place of ²⁸Si at Si#1", "wavenumber_cm⁻¹": 277, "shift_cm⁻¹": -1.2}, {"change": "¹⁸O in place of ¹⁶O at O#5", "wavenumber_cm⁻¹": 274, "shift_cm⁻¹": -3.8}]}, {"r²SCAN_wavenumber_cm⁻¹": 266, "degeneracy": 1, "lies": "in the gap between the host's phonon bands, from 259 to 290 cm⁻¹, but so near them that the longest longitudinal optical waves, which the cell lacks, may reach it", "motion": "It's mostly a motion of other atoms, with under a tenth of its kinetic energy on N#2 and Si#1.", "shares_of_its_kinetic_energy": {"O#5": 0.2, "O#4": 0.11, "O#3": 0.11, "Si#1": 0.04, "In#7": 0.04, "O#9": 0.03, "In#6": 0.02}, "moves_for_a_longest_of_1": {"Si#1": "0.14 0.21 -0.23", "N#2": "0.05 0.18 -0.20", "O#3": "-0.41 0.61 -0.09", "O#4": "0.62 0.13 0.40", "O#5": "0.27 -0.13 -0.95", "In#6": "-0.12 0.03 0.03", "In#7": "0.11 -0.08 0.09", "In#8": "-0.07 -0.07 -0.06", "O#9": "-0.21 -0.22 0.24", "O#10": "0.05 -0.03 -0.02"}, "changes_of_bonds_with_those_moves": {"N#2–In#6": 0.22, "N#2–In#7": 0.38, "N#2–In#8": 0.17}, "isotopes_in_r²SCAN": [{"change": "³⁰Si in place of ²⁸Si at Si#1", "no_value": "It then mixes with other modes, or no longer counts as local."}]}], "modes_above_the_bands_on_the_defect's_other_atoms": [{"r²SCAN_wavenumber_cm⁻¹": 690, "atom_with_the_largest_share": "O (36%), 2.8 Å from the nearest light atom, with In at 2.04 Å, In at 2.07 Å and In at 2.13 Å"}], "light_atoms_in_r²SCAN": [{"atom": "N#2", "neighbours_Å": {"Si#1": 1.723, "In#6": 2.2, "In#7": 2.212, "In#8": 2.231, "O#3": 2.718}, "principal_axes": [{"axis": "-0.55 -0.54 0.64", "force_constant_eV/Å²": 32.4, "own_wavenumber_cm⁻¹": 794, "quartiles_cm⁻¹": [880, 880, 880]}, {"axis": "-0.58 0.80 0.18", "force_constant_eV/Å²": 12.7, "own_wavenumber_cm⁻¹": 497, "quartiles_cm⁻¹": [420, 540, 560]}, {"axis": "-0.61 -0.27 -0.75", "force_constant_eV/Å²": 12.5, "own_wavenumber_cm⁻¹": 494, "quartiles_cm⁻¹": [380, 530, 570]}]}, {"atom": "Si#1", "neighbours_Å": {"O#3": 1.707, "O#4": 1.717, "O#5": 1.718, "N#2": 1.723}, "principal_axes": [{"axis": "0.29 0.82 -0.50", "force_constant_eV/Å²": 32.5, "own_wavenumber_cm⁻¹": 562, "quartiles_cm⁻¹": [280, 510, 710]}, {"axis": "0.74 -0.52 -0.43", "force_constant_eV/Å²": 29.7, "own_wavenumber_cm⁻¹": 537, "quartiles_cm⁻¹": [240, 540, 670]}, {"axis": "0.61 0.25 0.75", "force_constant_eV/Å²": 26.9, "own_wavenumber_cm⁻¹": 512, "quartiles_cm⁻¹": [240, 480, 670]}]}], "bonds_by_method_Å": {"N#2–Si#1": {"r²SCAN": 1.723, "HSE06": 1.727, "PBEsol": 1.74, "RPBE": 1.729}, "mean from Si#1 to O#3, O#4 and O#5": {"r²SCAN": 1.714, "HSE06": 1.709, "PBEsol": 1.73, "RPBE": 1.728}}, "host_crystal": {"primitive_cell_Å": ["5.0785 5.0785 5.0785", "5.0785 -5.0785 -5.0785", "-5.0785 5.0785 -5.0785"], "supercell_matrices": {"80 sites": [[1, 0, 1], [0, 1, 1], [-1, -1, 0]]}}, "run_times": ["r²SCAN relaxation, force constants and local modes, in VASP, in the small cell (80 atoms): 8,825 s on 16 vCPUs (AMD EPYC).", "HSE06 relaxation and displacements, in VASP, in the small cell (80 atoms): 4,622 s on 32 vCPUs (AMD EPYC).", "PBEsol relaxation and displacements, in VASP, in the small cell (80 atoms): 437 s on 16 vCPUs (AMD EPYC).", "RPBE relaxation and displacements, in VASP, in the small cell (80 atoms): 570 s on 16 vCPUs (AMD EPYC).", "r²SCAN single point at another spin, in VASP, in the small cell (80 atoms): 343 s on 16 vCPUs (AMD EPYC)."]}